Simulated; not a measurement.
{"property": "how strain changes a point defect's energies", "host": "monoclinic HfO2", "formula": "HfO2", "defect": "Si on a site of Hf paired with Ta on a site of Hf", "symbol": "Si_Hf–Ta_Hf", "method": "Plane-wave PAW DFT, in a supercell of 144 sites with one k-point away from Γ, Gaussian smearing of 0.01 eV and no symmetry, at 0 K and without vibrations, dispersion or spin–orbit coupling. Each charge starts from its own lowest site, structure and spin, which a search of many sites, rebonded shapes and random moves had found in r²SCAN and HSE06, without strain and with an older build. HSE06 relaxed the atoms to 0.005 eV/Å without strain, and to 0.01 at each strain of the series. DD-r²SCAN and r²SCAN each moved the atoms again, without strain. Each method has its own lattice and elastic constants, and its cutoff's middle is 510 eV in HSE06, 570 eV in DD-r²SCAN and 570 eV in r²SCAN. DD-r²SCAN is a dielectric-dependent global hybrid on r²SCAN, whose 22.0% of exact exchange is the inverse of r²SCAN's optical permittivity. Each relaxed cell was searched for lower electronic states, with an open shell's net spin held. A strained one starts from the unstrained structure and magnetic order, so another form may come lower under strain. Dipoles come from the stress less the perfect supercell's, averaged over the defect's own symmetry. Charged formation energies have Kumagai and Oba's correction, with r²SCAN's static permittivity and its slope in the strain. Their dipoles take the band edge's own slope, in place of the program's estimated offset.", "known_error": "Against measurements, and as a share of their mean size, HSE06 missed the volumes of 12 dopants in Si, Ge, GaAs and diamond by 20% on average, the pressure shifts of 16 levels in Si, Ge, GaAs and InP by 19%, and the traceless dipoles of 6 defects in Si and diamond by 26%, with every clear sign right. Most of those levels' shifts are largely the band's own. No other host was checked, and so no oxide or nitride.", "definitions": "Strain and stress are positive in tension. The conventional cell's a lies along x and its b in the plane of x and y, and tensors are listed as xx, yy, zz, yz, xz and xy. The elastic dipole is minus the formation energy's slope in the strain, with the atoms' chemical potentials fixed. The relaxation volume is that energy's slope in the pressure, where 1 Å³ is 6.24 meV/GPa. It's the crystal's change of volume at a fixed number of sites. An atom's listed neighbours are only its nearest, and may leave out bonds that are over about a tenth longer. A charged defect's values depend on where its electrons go, and have the Fermi level tied to the valence band's top unless they name the conduction band. Where a strain splits either edge, dipoles and slopes take its mean, while the series takes the highest valence state and the lowest conduction one. Under biaxial strain the crystal is a film on the named plane with a free face, and under uniaxial stress a bar along the named direction with free sides, both by linear elasticity. The values hold only for the printed form and its copies under the host's symmetry. Any form on an unlike site or along an unlike bond wasn't strained, though it can lie close in energy and have slopes of the other sign.", "notes": ["By the search it can also take the charge -3, -2 and +2, at which it wasn't strained.", "All the methods share a supercell and k-point that needn't have the host's symmetry. Where an unpaired electron has nearly equal orbitals to choose from, that can pick one or turn the dipole."], "host_crystal": {"space_group": "P2_1/c", "a_b_c_Å": {"HSE06": [5.127, 5.174, 5.302], "DD-r²SCAN": [5.102, 5.164, 5.274], "r²SCAN": [5.113, 5.182, 5.295]}, "β_in_HSE06_degrees": 99.6, "volume_per_atom_Å3": {"HSE06": 11.56, "DD-r²SCAN": 11.42, "r²SCAN": 11.53}, "bulk_modulus_GPa": {"HSE06": 209, "DD-r²SCAN": 202, "r²SCAN": 195}, "elastic_constants_in_HSE06_GPa": {"C11": 358, "C12": 180, "C13": 107, "C15": 45, "C22": 421, "C23": 174, "C25": -9, "C33": 305, "C35": 2, "C44": 97, "C46": -11, "C55": 101, "C66": 141}, "band_gap_eV": {"HSE06": 5.72, "DD-r²SCAN": 6.59, "r²SCAN": 4.59}, "gap_under_pressure_meV_per_GPa": {"HSE06": 0.4, "DD-r²SCAN": 7.8, "r²SCAN": 5.4}, "dipole_to_add_per_unit_charge_for_the_conduction_band_in_HSE06_eV": [0.9, 1.7, -2.1, 0.0, -2.7, 0.0]}, "states": [{"charge": 1, "net_spin_μB": 0, "structure_in_HSE06": {"point_group_within_0.1_Å": "1", "in_words": "One Si has 4 O at 1.64 to 1.72 Å, and lies 0.52 Å from a site of Hf, which in the perfect crystal has 7 neighbours at a mean 2.15 Å. One Ta has 7 O at 1.95 to 2.23 Å, and lies on a site of Hf, which in the perfect crystal has 7 neighbours at a mean 2.15 Å. The host's other largest moves are O by 0.62 Å, O by 0.41 Å, O by 0.40 Å and O by 0.30 Å.", "nearest_atoms_Å": ["Si 1.37 -1.33 0.18", "Ta -1.37 1.33 -0.19", "O 2.62 -2.33 0.49", "O 1.96 0.03 -0.55", "O 0.35 -2.23 -0.81", "O 1.42 -0.72 1.79", "O -0.97 0.04 1.22", "O -2.53 2.77 0.52", "O -3.05 0.30 -0.47", "O -0.50 0.09 -1.55", "O 0.14 2.46 -1.11", "O -2.19 2.10 -2.01", "O -0.24 2.40 1.41"]}, "Bader_charges_and_volumes_in_HSE06": "Si +3.27 e and 3.2 Å³; Ta +3.12 e and 8.9 Å³; the perfect host's Hf +2.77 e and 9.8 Å³; the perfect host's O -1.39 e and 12.5 Å³", "elastic_dipole_eV": {"HSE06": [-9.2, -11.4, -4.1, -5.3, -2.4, -8.9], "DD-r²SCAN": [-9.6, -12.4, -4.4, -5.8, -2.6, -9.2], "r²SCAN": [-8.5, -11.2, -3.6, -5.4, -2.4, -8.8]}, "relaxation_volume_Å3": {"HSE06": -5.1, "DD-r²SCAN": -5.0, "r²SCAN": -4.6}, "relaxation_volume_with_the_Fermi_level_at_the_conduction_band_Å3": {"HSE06": -5.0, "DD-r²SCAN": -3.8, "r²SCAN": -3.7}, "slopes_of_the_formation_energy": {"meV_per_%_of_biaxial_strain": {"(0 0 1)": {"HSE06": 160, "DD-r²SCAN": 170, "r²SCAN": 156}}, "meV_per_%_of_strain_under_uniaxial_stress": {"[1 0 0]": {"HSE06": 31, "DD-r²SCAN": 30, "r²SCAN": 26}}}}, {"charge": 0, "net_spin_μB": 1, "structure_in_HSE06": {"point_group_within_0.04_Å": "1", "in_words": "One Ta has 7 O at 1.97 to 2.24 Å, and lies on a site of Hf, which in the perfect crystal has 7 neighbours at a mean 2.15 Å. One Si has 3 O at 1.67 to 1.69 Å, and lies 0.61 Å from a site of Hf, which in the perfect crystal has 7 neighbours at a mean 2.15 Å. The largest moments, in μB, are 0.56 on Si.", "nearest_atoms_Å": ["Si 1.16 0.31 1.60", "Ta -1.17 -0.30 -1.60", "O 2.37 -0.83 1.68", "O 1.76 1.58 0.71", "O 1.40 0.84 3.19", "O -2.43 -1.65 -0.92", "O -0.68 1.21 -0.43", "O -2.85 0.78 -1.92", "O -0.16 -1.36 -0.18", "O -1.91 -0.94 -3.45", "O 0.35 -1.35 -2.62", "O -0.11 1.21 -2.88"]}, "Bader_charges_and_volumes_in_HSE06": "Ta +3.09 e and 9.0 Å³; Si +2.52 e and 7.6 Å³", "elastic_dipole_eV": {"HSE06": [-1.0, -8.1, 0.7, -0.4, 0.4, -1.7], "DD-r²SCAN": [-0.5, -8.4, 1.8, -0.4, 0.2, -1.7], "r²SCAN": [-0.5, -8.0, 1.5, -0.5, 0.3, -1.6]}, "relaxation_volume_Å3": {"HSE06": -0.9, "DD-r²SCAN": 0.2, "r²SCAN": 0.0}, "slopes_of_the_formation_energy": {"meV_per_%_of_biaxial_strain": {"(0 0 1)": {"HSE06": 99, "DD-r²SCAN": 108, "r²SCAN": 101}}, "meV_per_%_of_strain_under_uniaxial_stress": {"[1 0 0]": {"HSE06": -18, "DD-r²SCAN": -27, "r²SCAN": -24}}}}, {"charge": -1, "net_spin_μB": 0, "structure_in_HSE06": {"point_group_within_0.1_Å": "1", "in_words": "One Ta has 7 O at 1.97 to 2.25 Å, and lies on a site of Hf, which in the perfect crystal has 7 neighbours at a mean 2.15 Å. One Si has 3 O at 1.75 to 1.81 Å, and lies 0.49 Å from a site of Hf, which in the perfect crystal has 7 neighbours at a mean 2.15 Å. The host's other largest moves are O by 0.35 Å, O by 0.32 Å and O by 0.30 Å.", "nearest_atoms_Å": ["Si 1.12 0.29 1.57", "Ta -1.13 -0.29 -1.57", "O 1.88 1.64 0.74", "O 2.52 -0.77 1.72", "O 1.46 0.89 3.24", "O -0.65 1.23 -0.42", "O -2.44 -1.59 -0.85", "O -0.17 -1.40 -0.21", "O -2.82 0.80 -1.88", "O -1.86 -0.93 -3.40", "O 0.42 -1.33 -2.60", "O -0.05 1.22 -2.84", "O -1.15 1.44 2.65"]}, "Bader_charges_and_volumes_in_HSE06": "Ta +3.06 e and 9.1 Å³; Si +1.88 e and 10.8 Å³", "elastic_dipole_eV": {"HSE06": [8.9, -5.6, 5.6, -0.4, -0.7, 1.2], "DD-r²SCAN": [10.6, -5.7, 8.0, -0.4, -0.9, 1.3], "r²SCAN": [9.3, -5.9, 6.9, -0.6, -1.0, 1.3]}, "relaxation_volume_Å3": {"HSE06": 4.4, "DD-r²SCAN": 6.8, "r²SCAN": 6.0}, "relaxation_volume_with_the_Fermi_level_at_the_conduction_band_Å3": {"HSE06": 4.3, "DD-r²SCAN": 5.6, "r²SCAN": 5.1}, "slopes_of_the_formation_energy": {"meV_per_%_of_biaxial_strain": {"(0 0 1)": {"HSE06": 16, "DD-r²SCAN": 25, "r²SCAN": 28}}, "meV_per_%_of_strain_under_uniaxial_stress": {"[1 0 0]": {"HSE06": -107, "DD-r²SCAN": -128, "r²SCAN": -116}}}}], "levels": [{"transition": "(+1/0)", "notes": ["These charges' lowest forms are different centres, on unlike sites, along unlike axes or with their parts exchanged. So this level and its shifts hold only if the defect can move from one to the other."], "above_the_valence_band_eV": {"HSE06": 4.68, "DD-r²SCAN": 5.16, "r²SCAN": 3.84}, "growth_of_its_distance_from_the_valence_band_meV_per_GPa": {"HSE06": 26, "DD-r²SCAN": 33, "r²SCAN": 29}, "growth_of_its_distance_from_the_conduction_band_meV_per_GPa": {"HSE06": -26, "DD-r²SCAN": -25, "r²SCAN": -23}}, {"transition": "(0/-1)", "above_the_valence_band_eV": {"HSE06": 4.75, "DD-r²SCAN": 5.5, "r²SCAN": 4.09}, "growth_of_its_distance_from_the_valence_band_meV_per_GPa": {"HSE06": 33, "DD-r²SCAN": 41, "r²SCAN": 37}, "growth_of_its_distance_from_the_conduction_band_meV_per_GPa": {"HSE06": -32, "DD-r²SCAN": -34, "r²SCAN": -32}}], "agreement_of_the_methods": "Each of the defect's volumes and slopes has 3 methods. Of the 15 that aren't close to zero, they differ on the sign of 1 (the volume of the charge 0), and their range is a median 20% of the largest size. They agree on the order of the charges' volumes. With r²SCAN in a supercell of 288 sites with its own shape and k-point, the relaxation volume of the charge +1 is -4.5 Å³ against -4.6, which differs by 1% of the host's volume per atom. Its dipole's components change by up to 0.4 eV and its principal values by 0.1, of at most 20.7. With r²SCAN in a supercell of 288 sites with its own shape and k-point, the relaxation volume of the charge 0 is -0.0 Å³ against -0.0, which differs by 0% of the host's volume per atom. Its dipole's components change by up to 0.2 eV and its principal values by 0.2, of at most 8.4. With r²SCAN in a supercell of 288 sites with its own shape and k-point, the relaxation volume of the charge -1 is 6.0 Å³ against 6.0, which differs by 0% of the host's volume per atom. Its dipole's components change by up to 0.4 eV and its principal values by 0.4, of at most 9.8.", "series_in_HSE06": {"hydrostatic_pressure": {"volume_change_%": [-1.5, 0.0, 1.5], "pressure_GPa": [3.05, 0.0, -3.16], "band_gap_eV": [5.732, 5.718, 5.723], "charge_+1": {"change_in_formation_energy_meV": [-103, 0, 83], "the_same_at_the_conduction_band_meV": [-89, 0, 88], "mean_distance_from_Si_to_its_4_nearest_O_Å": [1.675, 1.675, 1.675], "mean_distance_from_Ta_to_its_6_nearest_O_Å": [2.027, 2.033, 2.039]}, "charge_0": {"change_in_formation_energy_meV": [-17, 0, 13], "mean_distance_from_Ta_to_its_6_nearest_O_Å": [2.03, 2.034, 2.038], "mean_distance_from_Si_to_its_3_nearest_O_Å": [1.677, 1.674, 1.673]}, "charge_-1": {"change_in_formation_energy_meV": [96, 0, -77], "mean_distance_from_Ta_to_its_6_nearest_O_Å": [2.03, 2.034, 2.038], "mean_distance_from_Si_to_its_3_nearest_O_Å": [1.775, 1.777, 1.779]}, "(+1/0)_between_different_centres_above_the_valence_band_eV": [4.761, 4.675, 4.605], "(0/-1)_above_the_valence_band_eV": [4.866, 4.753, 4.663]}, "biaxial_strain_on_(0 0 1)": {"strain_%": [-2.0, -1.0, 0.0, 1.0, 2.0], "stress_GPa": [-8.91, -4.41, 0.0, 4.24, 8.28], "volume_change_per_unit_strain": 1.08, "band_gap_eV": [5.882, 5.782, 5.718, 5.67, 5.63], "rise_of_the_valence_top_beyond_its_mean_slope_meV": [-37, -8, 0, -7, -28], "charge_+1": {"change_in_formation_energy_meV": [-465, -194, 0, 121, 165], "the_same_at_the_conduction_band_meV": [-302, -131, 0, 73, 77], "mean_distance_from_Si_to_its_4_nearest_O_Å": [1.683, 1.677, 1.675, 1.673, 1.671], "mean_distance_from_Ta_to_its_6_nearest_O_Å": [2.021, 2.027, 2.033, 2.038, 2.043]}, "charge_0": {"change_in_formation_energy_meV": [-260, -115, 0, 82, 131], "mean_distance_from_Ta_to_its_6_nearest_O_Å": [2.022, 2.028, 2.034, 2.04, 2.045], "mean_distance_from_Si_to_its_3_nearest_O_Å": [1.677, 1.675, 1.674, 1.673, 1.672]}, "charge_-1": {"change_in_formation_energy_meV": [-132, -38, 0, 1, -28], "mean_distance_from_Ta_to_its_6_nearest_O_Å": [2.019, 2.027, 2.034, 2.04, 2.045], "mean_distance_from_Si_to_its_3_nearest_O_Å": [1.755, 1.768, 1.777, 1.783, 1.787]}, "(+1/0)_between_different_centres_above_the_valence_band_eV": [4.881, 4.755, 4.675, 4.636, 4.641], "(0/-1)_above_the_valence_band_eV": [4.881, 4.83, 4.753, 4.672, 4.594], "notes": ["At +2%, the two levels of the charge 0 are in reverse order, so these forms give it no stable range there, though another of its centres might."]}, "uniaxial_stress_along_[1 0 0]": {"strain_%": [-1.0, 0.0, 1.0], "stress_GPa": [-2.48, 0.0, 2.59], "volume_change_per_unit_strain": 0.49, "band_gap_eV": [5.737, 5.718, 5.7], "charge_+1": {"change_in_formation_energy_meV": [-32, 0, 24], "the_same_at_the_conduction_band_meV": [-14, 0, 6], "mean_distance_from_Si_to_its_4_nearest_O_Å": [1.676, 1.675, 1.673], "mean_distance_from_Ta_to_its_6_nearest_O_Å": [2.031, 2.033, 2.035]}, "charge_0": {"change_in_formation_energy_meV": [16, 0, -21], "mean_distance_from_Ta_to_its_6_nearest_O_Å": [2.034, 2.034, 2.035], "mean_distance_from_Si_to_its_3_nearest_O_Å": [1.677, 1.674, 1.671]}, "charge_-1": {"change_in_formation_energy_meV": [104, 0, -107], "mean_distance_from_Ta_to_its_6_nearest_O_Å": [2.033, 2.034, 2.035], "mean_distance_from_Si_to_its_3_nearest_O_Å": [1.78, 1.777, 1.775]}, "(+1/0)_between_different_centres_above_the_valence_band_eV": [4.724, 4.675, 4.63], "(0/-1)_above_the_valence_band_eV": [4.84, 4.753, 4.666]}}, "run_times": ["HSE06 relaxation and search for lower states of the perfect supercell, in the DFT code (144 atoms): 42 s on one H200.", "HSE06 relaxation and search for lower states, in the DFT code, 3 runs (144 atoms): 39 to 56 s each on one H100.", "HSE06 relaxations and searches for lower states under strain of the perfect supercell, in the DFT code, 2 runs (144 atoms): 76 to 92 s each on one H200.", "HSE06 relaxations and searches for lower states under strain of the perfect supercell, in the DFT code (144 atoms): 138 s on one H100.", "HSE06 relaxations and searches for lower states under strain, in the DFT code, 3 runs (144 atoms): 279 to 304 s each on one H100.", "DD-r²SCAN relaxation and search for lower states of the perfect supercell, in the DFT code (144 atoms): 56 s on one H200.", "DD-r²SCAN relaxation and search for lower states, in the DFT code, 3 runs (144 atoms): 57 to 70 s each on one H100.", "r²SCAN relaxation and search for lower states of the perfect supercell, in the DFT code (144 atoms): 178 s on 16 vCPUs (AMD EPYC).", "r²SCAN relaxation and search for lower states, in the DFT code, 3 runs (144 atoms): 305 to 491 s each on 16 vCPUs (AMD EPYC 9755, Intel Xeon 6975P-C).", "r²SCAN relaxation and search for lower states of the perfect supercell, in the DFT code (288 atoms): 369 s on 32 vCPUs (AMD EPYC).", "r²SCAN relaxation and search for lower states, in the DFT code, 3 runs (288 atoms): 657 to 1,255 s each on 32 vCPUs (AMD EPYC 9755)."]}